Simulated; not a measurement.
{"material": "I-4 Ni₃P(101) on R-3 ZnPdF₆(0001)", "family": "metals on semiconductors and insulators", "design": {"substrate": "ZnPdF6", "film": "Ni3P", "fit": 1}, "method": "Our DFT code. r²SCAN+rVV10 with PAW at 480 eV and a dipole correction, on two stoichiometric slabs that meet at one interface, in vacuum. A metal's slab is about 12 Å thick, and another's about 18 to 22 Å, or less in the densest crystals. The learned potential PET-MAD, with D3, thins the strained film, relaxes each slab's far face, and searches the placings of a few stored endings. It moves a magnetic metal, and some other magnets, only as a whole, and those thin as a usual metal does. For up to three pairs of endings, DFT then relaxes up to 6 Å on each side of the interface, with the rest of the film rigid, and the same atoms of each slab alone. The values are those of the pair with the highest work of separation less the cost of its two cuts, which is the potential's less what the bare slabs gain in DFT. Band edges are the unstrained bulk crystals' in HSE06, plus spin–orbit shifts from r²SCAN in VASP where an element is as heavy as Cu (in a magnet, only with Se, Br, Te or I). They are lined up by the atoms' potentials in each slab's middle, and followed to the interface along any field there. Where a metal's carriers enter r²SCAN's own bands, they are read just behind the relaxed atoms. The crystals were relaxed once beforehand in VASP's r²SCAN+rVV10, and PET-MAD ranked their faces.", "check_against_measurements": {"summary": "The barriers were compared with published measurements on 249 pairs, whatever face was measured and with a pair's two barriers related by its measured gap, and were 0.45 eV off for electrons and 0.53 for holes (root mean square), with the largest misses on wide gaps. Their differences between two substrates under one metal beat predicting none, though for electrons only narrowly without the gaps of over 5 eV, but those between two metals on one substrate didn't: they were 0.44 eV off against 0.38, though 70% of those measured at 0.2 eV or more had the right sign. The works were compared with those of 62 pairs, mostly from liquid drops on ceramics or glass and then raised by 28% (the median by which the solid metals' calculated surface energies exceed their liquids' measured surface tensions), and were 0.76 J/m² too high on average, most of all on nitrides, SiC and diamond, and their differences were worse than predicting none (1.04 against 0.54 J/m²). The dipole is unchecked. Where two metals' barriers were calculated to differ by 0.65 eV or more, the measured difference was typically a third of that, so a ranking of metals is the calculation's, and may not hold in real contacts. The 25 electron barriers that were calculated at 0.6 eV or less, with 1.5 eV or more for holes, were 0.5 eV too low on average. About a fifth of the library was added after this comparison: most of its magnets, ordered alloys and semimetals, every crystal of over 24 atoms, and those with Pr, Nd or a noble gas. Eleven electron barriers with those metals, seven of them Cr's, were then 0.77 eV off, or 0.43 without Cr on BN, which was 2.2 eV too low. Three more were stopped unfinished.", "properties": {"electron barrier": {"bar": "missed, with an error in a change of substrate of 0.63 eV, against a bar of 0.40 and 1.31 for predicting no change", "least_change_taken_as_resolved": "0.65 eV"}, "hole barrier": {"bar": "missed, with an error in a change of substrate of 0.80 eV, against a bar of 0.40 and 1.71 for predicting no change", "least_change_taken_as_resolved": "0.8 eV"}}, "failed": {"a barrier's change between two metals on one substrate": "an error of 0.44 eV, against a bar of 0.40 and 0.38 for predicting no change", "work of separation": "an error in a change of 1.04 J/m², against a bar of 0.45 and 0.54 for predicting no change"}}, "known_limit": "Against measurements of liquid metals on crystals with a gap, this method's works of separation did worse than predicting no change. They are those of ideal, clean faces, and can be many times the measured ones, above all on diamond, SiC and nitrides. Our DFT code often warns that a k-mesh, which is shifted off Γ, lacks the crystal's symmetry. For 107 bulk crystals with that warning, the HSE06 gaps were within 0.1 eV of VASP's. Its effect on the slabs is untested.", "no_result": "In the learned potential PET-MAD the two crystals' atoms mix at once, so the search found no abrupt interface.", "run_times": ["HSE06 band edges of a bulk crystal in our DFT code (8 atoms): 15 s on 16 vCPUs (AMD EPYC).", "r²SCAN+rVV10 potentials and edges of a bulk crystal in our DFT code (8 atoms): 8 s on 16 vCPUs (AMD EPYC)."]}